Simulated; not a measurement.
{"material": "Pmn2₁ AgCu₂PS₄(010) on P2₁/c HfO₂(111)", "family": "junctions of semiconductors and insulators", "design": {"substrate": "HfO2", "film": "AgCu2PS4", "fit": 1}, "method": "One abrupt interface between two stoichiometric slabs in vacuum, at 0 K, with the film strained to the substrate. Indices are on the axes of each space group's standard setting. Each crystal was relaxed beforehand in r²SCAN+rVV10 in VASP. The learned potential PET-MAD ranked its faces and endings, and with D3 chose the arrangement, and but for magnetic metals and some other magnets set the film's thinning and inner displacements and each slab's far face, which DFT holds as they are. r²SCAN+rVV10 in our DFT code (PAW, 480 eV, dipole correction) relaxed up to 6 Å on each side of the interface, and the same atoms of each slab alone, for up to three pairs of endings. The values are those of the pair with the highest work of separation less the cost of its two cuts, which is the potential's less what the bare slabs gain in DFT. Band edges are those of the unstrained bulk crystals in HSE06, plus any spin–orbit shift from r²SCAN in VASP, lined up by the atoms' potentials in each slab's middle, and followed to the interface along any field there.", "check_against_measurements": {"summary": "The valence offsets were compared with published measurements on 103 pairs, whatever face was measured, and the conduction offsets on 40, many of them derived from measured gaps. They were 0.91 and 0.93 eV off (root mean square). Half of the valence offsets were within 0.38 eV, but 19 missed by over 1 eV, and the worst by 3.9 eV. Sorted afterwards, those with a face that is said to be made neutral by a partly filled plane, or with a warning of a field, did no better than predicting no change, and those with a gap of over 6 eV were about 1.2 eV off. The work and the dipole are unchecked. About a fifth of the library was added after this comparison: most of its magnets, ordered alloys and semimetals, every crystal of over 24 atoms, and those with Pr, Nd or a noble gas.", "properties": {"valence offset": {"bar": "missed, with a mean error in a change of 0.92 eV, against a bar of 0.35 and 1.76 for predicting no change", "least_change_taken_as_resolved": "0.95 eV"}, "conduction offset": {"bar": "missed, with a mean error in a change of 0.70 eV, against a bar of 0.35 and 1.42 for predicting no change", "least_change_taken_as_resolved": "0.95 eV"}}}, "warnings": ["Nothing tests how far the two crystals would react in time, or whether this interface could be grown. Other faces, endings or oxygen contents can give very different values."], "substrate": {"formula": "HfO2", "space_group": "P2_1/c", "lattice_lengths_A": [5.093, 5.17, 5.267], "face": "(111)", "cells_in_the_ending": 1, "outer_planes_before_relaxing": "O₂, O₂ at 0.6 Å, Hf₃ at 1.1 Å, Hf at 1.3 Å", "on_the_relaxed_bare_face": "each element's outermost atom lies at a depth of 0.0 Å for O and 0.9 Å for Hf", "hse06_gap_eV": 5.67, "r2scan_rvv10_gap_without_spin_orbit_coupling_eV": 4.57, "spin_orbit_coupling_included": true, "bare_ionisation_energy_eV": 8.06, "bare_electron_affinity_eV": 2.4}, "film": {"formula": "AgCu2PS4", "space_group": "Pmn2_1", "lattice_lengths_A": [7.581, 6.244, 6.148], "face": "(010)", "cells_in_the_ending": 1, "outer_planes_before_relaxing": "Cu₂S₂, PS at 0.8 Å, AgS at 1.2 Å, AgS at 3.0 Å", "on_the_relaxed_bare_face": "each element's outermost atom lies at a depth of 0.0 Å for S, 0.7 Å for Cu, 0.9 Å for P and 1.1 Å for Ag", "note": "The lattice lengths are the unstrained crystal's, and the bare levels the strained film's.", "hse06_gap_eV": 2.49, "r2scan_rvv10_gap_without_spin_orbit_coupling_eV": 1.58, "spin_orbit_coupling_included": true, "bare_ionisation_energy_eV": 5.92, "bare_electron_affinity_eV": 3.43}, "fit": "2 cells of AgCu₂PS₄(010) on 2 of HfO₂(111), with [100] along [10-1], in 97.4 Å² and 264 atoms; the film is strained by +4.4% and +0.0% in the plane and −2.3% along its normal", "values": {"valence_offset_eV": 2.36, "conduction_offset_eV": -0.82, "work_of_separation_J_per_m2": 0.65, "shortest_distance_across_A": 2.01, "interface_dipole_eV": 0.22, "alignment": "straddling (type I), with the lower conduction edge in AgCu₂PS₄ and the higher valence edge in AgCu₂PS₄"}, "standard_errors": {}, "definitions": {"valence_offset_eV": "The film's valence edge less the substrate's.", "conduction_offset_eV": "The film's conduction edge less the substrate's.", "work_of_separation_J_per_m2": "The energy to part the interface into two relaxed slabs, with the film still strained.", "shortest_distance_across_A": "The shortest distance between an atom of the substrate and one of the film.", "interface_dipole_eV": "How far joining raises the film's levels against the substrate's, from where a common vacuum level puts them."}, "search": ["the learned potential PET-MAD, with D3's dispersion, relaxed 32 placings, and has a work of separation of 0.68 J/m² for this one", "HfO₂ ends, before relaxing and in one cell of its face, in O₂, O₂ at 0.6 Å, Hf₃ at 1.1 Å, Hf at 1.3 Å", "AgCu₂PS₄ ends, before relaxing and in one cell of its face, in Cu₂S₂, PS at 0.8 Å, AgS at 1.2 Å, AgS at 3.0 Å"], "other_endings": [], "bonding": "shortest distance across 2.01 Å (Cu–O, the film's atom first); contacts within 1.17 times their covalent radii and 0.7 Å of both atoms' shortest: Cu–O 3.1 per nm² at 2.01–2.09 Å, S–Hf 5.1 per nm² at 2.78–3.17 Å", "structure": {"cell_A": [[4.178, 6.707, 0.0], [-10.337, 6.707, 0.0], [0.0, 0.0, 50.4]], "symbols": "O O O O Hf Hf Hf Hf O O O O O O O O Hf Hf Hf Hf O O O O O O O O Hf Hf Hf Hf O O O O O O O O Hf Hf Hf Hf O O O O O O O O Hf Hf Hf Hf O O O O O O O O Hf Hf Hf Hf O O O O O O O O Hf Hf Hf Hf O O O O O O O O Hf Hf Hf Hf O O O O O O O O Hf Hf Hf Hf O O O O O O O O Hf Hf Hf Hf O O O O O O O O Hf Hf Hf Hf O O O O O O O O Hf Hf Hf Hf O O O O O O O O Hf Hf Hf Hf O O O O O O O O Hf Hf Hf Hf O O O O S S Cu Cu S P Ag S S Ag P S Cu Cu S S S S Cu Cu S P Ag S S Ag P S Cu Cu S S S S Cu Cu S P Ag S S Ag P S Cu Cu S S S S Cu Cu S P Ag S S Ag P S Cu Cu S S S S Cu Cu S P Ag S S Ag P S Cu Cu S S S S Cu Cu S P Ag S S Ag P S Cu Cu S S", "substrate_atoms": 168, "positions_from_the_learned_potential_A": [[-4.29, 8.12, 6.76], [-7.19, 8.81, 7.02], [-2.01, 6.27, 7.07], [1.47, 5.43, 7.28], [3.31, 6.42, 7.7], [-7.52, 6.84, 7.77], [-5.31, 9.34, 7.95], [1.73, 3.39, 8.03], [-6.69, 10.98, 8.36], [-0.32, 3.4, 8.41], [-5.61, 7.57, 8.89], [-8.55, 8.25, 9.01], [-0.54, 5.86, 9.54], [3.81, 6.52, 9.74], [1.66, 4.09, 9.96], [-5.29, 9.81, 10.16], [-0.35, 4.08, 10.48], [-6.78, 11.27, 10.6], [-8.84, 7.26, 10.76], [-4.97, 7.73, 10.87], [-0.0, 2.0, 11.2], [-6.95, 7.68, 11.39], [-1.89, 5.28, 11.6], [2.54, 5.98, 11.86], [-7.28, 10.24, 12.31], [0.25, 4.25, 12.57], [-5.04, 8.6, 12.8], [-8.91, 7.53, 12.98], [-7.01, 8.5, 13.34], [-0.06, 2.28, 13.42], [2.09, 4.95, 13.57], [-1.29, 5.45, 13.66], [0.61, 6.42, 14.02], [-6.34, 12.05, 14.2], [1.79, 2.99, 14.43], [-1.02, 3.71, 14.69], [-0.51, 1.23, 15.12], [-6.41, 8.66, 15.38], [-1.35, 6.31, 15.61], [2.04, 5.24, 15.79], [-6.4, 12.91, 16.15], [0.55, 6.7, 16.24], [-4.56, 9.37, 16.38], [-7.94, 9.86, 16.47], [-6.05, 10.83, 16.83], [0.42, 3.05, 17.01], [-4.86, 7.41, 17.24], [-7.68, 8.12, 17.5], [0.09, 5.65, 17.93], [-2.72, 6.36, 18.19], [2.33, 4.02, 18.42], [-4.62, 9.65, 18.6], [0.36, 3.91, 18.96], [-6.11, 11.11, 19.05], [-8.13, 7.07, 19.19], [-4.26, 7.56, 19.28], [0.72, 1.83, 19.64], [-6.23, 7.46, 19.82], [-1.18, 5.11, 20.05], [3.27, 5.83, 20.31], [-6.53, 10.09, 20.77], [0.96, 4.07, 21.03], [-4.32, 8.36, 21.24], [-8.19, 7.35, 21.42], [-6.29, 8.32, 21.76], [0.65, 2.1, 21.87], [2.78, 4.8, 22.01], [-0.58, 5.26, 22.13], [1.28, 6.26, 22.49], [-5.68, 12.0, 22.67], [-7.82, 9.55, 22.84], [-0.41, 3.48, 23.08], [0.45, 1.13, 23.64], [-5.69, 8.45, 23.78], [-0.62, 5.9, 24.21], [2.68, 5.05, 24.24], [-2.66, 6.0, 24.56], [1.28, 6.66, 24.67], [-0.64, 2.49, 24.87], [-7.34, 9.67, 24.85], [-5.52, 10.61, 25.36], [1.12, 3.11, 25.54], [-4.07, 7.23, 25.59], [-7.04, 7.96, 25.86], [-1.21, 1.41, 6.76], [0.07, 8.81, 7.02], [-9.27, 6.27, 7.07], [-5.79, 5.43, 7.28], [-3.95, 6.42, 7.7], [-0.26, 6.84, 7.77], [-2.23, 2.63, 7.95], [-1.34, 10.1, 8.03], [-3.61, 4.27, 8.36], [-3.4, 10.11, 8.41], [1.65, 7.57, 8.89], [-1.29, 8.25, 9.01], [-7.8, 5.86, 9.54], [-3.44, 6.52, 9.74], [-5.6, 4.09, 9.96], [-2.21, 3.1, 10.16], [-3.43, 10.79, 10.48], [-3.7, 4.56, 10.6], [-1.58, 7.26, 10.76], [2.29, 7.73, 10.87], [-3.08, 8.71, 11.2], [0.3, 7.68, 11.39], [-4.97, 11.99, 11.6], [-4.71, 5.98, 11.86], [-4.2, 3.53, 12.31], [-2.83, 10.95, 12.57], [-1.96, 1.9, 12.8], [-1.65, 7.53, 12.98], [0.25, 8.5, 13.34], [-3.14, 8.99, 13.42], [-5.16, 4.95, 13.57], [-4.37, 12.15, 13.66], [-6.65, 6.42, 14.02], [-3.26, 5.34, 14.2], [-1.29, 9.7, 14.43], [-4.1, 10.42, 14.69], [-3.59, 7.94, 15.12], [0.85, 8.66, 15.38], [-8.61, 6.31, 15.61], [-5.22, 5.24, 15.79], [-3.32, 6.2, 16.15], [-6.71, 6.7, 16.24], [-1.48, 2.66, 16.38], [-0.69, 9.86, 16.47], [-2.97, 4.12, 16.83], [-2.66, 9.75, 17.01], [2.4, 7.41, 17.24], [-0.42, 8.12, 17.5], [-7.17, 5.65, 17.93], [-5.8, 13.07, 18.19], [-4.93, 4.02, 18.42], [-1.54, 2.94, 18.6], [-2.72, 10.62, 18.96], [-3.03, 4.4, 19.05], [-0.88, 7.07, 19.19], [-1.18, 0.86, 19.28], [-2.36, 8.53, 19.64], [1.03, 7.46, 19.82], [-4.26, 11.82, 20.05], [-3.99, 5.83, 20.31], [-3.46, 3.38, 20.76], [-2.13, 10.78, 21.02], [-1.23, 1.65, 21.25], [-0.93, 7.35, 21.43], [0.96, 8.33, 21.76], [-2.44, 8.81, 21.86], [-4.48, 4.8, 22.0], [-7.85, 5.27, 22.13], [-6.0, 6.24, 22.48], [-2.59, 5.26, 22.64], [-0.57, 9.55, 22.84], [-3.54, 10.18, 23.06], [-2.72, 7.82, 23.61], [-2.62, 1.79, 23.78], [-7.87, 5.93, 24.23], [-4.56, 5.09, 24.21], [-5.74, 12.67, 24.6], [-5.98, 6.63, 24.7], [-3.77, 9.21, 24.88], [-4.26, 2.98, 24.85], [-2.44, 3.99, 25.39], [-1.98, 9.84, 25.38], [3.16, 7.24, 25.45], [0.1, 7.92, 25.77], [-6.52, 10.88, 43.64], [-8.37, 8.0, 43.64], [2.13, 5.44, 42.92], [0.13, 2.35, 42.92], [0.1, 4.55, 43.18], [-6.81, 9.03, 42.78], [0.51, 9.04, 42.51], [2.61, 7.61, 42.44], [-7.19, 9.26, 40.71], [1.03, 3.97, 40.74], [3.05, 7.34, 40.42], [-5.56, 12.92, 40.15], [-0.59, 7.33, 39.67], [-2.65, 3.99, 39.67], [1.47, 6.31, 39.56], [-0.88, 2.51, 39.57], [-6.55, 10.88, 37.51], [-8.36, 7.98, 37.51], [2.02, 5.66, 37.42], [-0.08, 2.31, 37.42], [0.13, 4.52, 36.86], [-6.78, 9.01, 36.63], [0.54, 8.98, 36.44], [2.65, 7.59, 36.36], [-7.19, 9.27, 34.62], [1.03, 3.95, 34.53], [3.07, 7.33, 34.35], [-5.53, 12.9, 34.11], [-0.57, 7.33, 33.56], [-2.65, 3.98, 33.56], [1.49, 6.3, 33.47], [-0.88, 2.49, 33.47], [-6.47, 10.89, 31.4], [-8.35, 8.0, 31.41], [2.03, 5.53, 31.39], [-0.1, 2.29, 31.3], [0.1, 4.51, 30.81], [-6.75, 9.02, 30.57], [0.68, 8.93, 30.43], [2.72, 7.42, 30.31], [-7.18, 9.3, 28.56], [0.9, 3.59, 28.54], [2.95, 7.19, 28.26], [-5.55, 12.93, 27.78], [-0.51, 7.34, 27.56], [-2.75, 4.11, 27.44], [1.43, 6.0, 27.57], [-1.13, 2.45, 27.62], [-1.35, 7.52, 43.64], [-3.2, 4.65, 43.64], [-3.04, 8.8, 42.92], [-5.04, 5.7, 42.92], [-5.07, 7.91, 43.18], [-1.65, 5.68, 42.78], [-4.66, 12.39, 42.51], [-2.55, 10.96, 42.44], [-2.02, 5.91, 40.71], [-4.14, 7.33, 40.74], [-2.12, 10.69, 40.42], [-0.39, 9.56, 40.15], [-5.76, 10.69, 39.67], [-7.82, 7.34, 39.67], [-3.7, 9.66, 39.56], [-6.04, 5.87, 39.57], [-1.38, 7.53, 37.51], [-3.19, 4.63, 37.51], [-3.14, 9.01, 37.42], [-5.25, 5.66, 37.42], [-5.04, 7.88, 36.86], [-1.61, 5.65, 36.63], [-4.63, 12.33, 36.44], [-2.52, 10.95, 36.36], [-2.03, 5.92, 34.62], [-4.14, 7.31, 34.53], [-2.1, 10.68, 34.35], [-0.36, 9.55, 34.11], [-5.74, 10.69, 33.56], [-7.82, 7.34, 33.56], [-3.68, 9.66, 33.47], [-6.05, 5.85, 33.47], [-1.35, 7.52, 31.38], [-3.18, 4.64, 31.38], [-3.1, 8.99, 31.35], [-5.22, 5.67, 31.3], [-5.03, 7.88, 30.83], [-1.6, 5.65, 30.5], [-8.75, 5.74, 30.16], [-2.55, 10.96, 30.35], [-2.02, 5.98, 28.44], [-4.34, 6.94, 28.53], [-2.17, 10.58, 28.34], [-0.36, 9.6, 28.16], [-5.63, 10.69, 27.68], [-7.81, 7.33, 27.62], [-3.76, 9.45, 27.7], [-6.2, 5.7, 27.39]], "relaxed_positions_A": [[-4.29, 8.12, 6.76], [-7.19, 8.81, 7.02], [-2.01, 6.27, 7.07], [1.47, 5.43, 7.28], [3.31, 6.42, 7.7], [-7.52, 6.84, 7.77], [-5.31, 9.34, 7.95], [1.73, 3.39, 8.03], [-6.69, 10.98, 8.36], [-0.32, 3.4, 8.41], [-5.61, 7.57, 8.89], [-8.55, 8.25, 9.01], [-0.54, 5.86, 9.54], [3.81, 6.52, 9.74], [1.66, 4.09, 9.96], [-5.29, 9.81, 10.16], [-0.35, 4.08, 10.48], [-6.78, 11.27, 10.6], [-8.84, 7.26, 10.76], [-4.97, 7.73, 10.87], [-0.0, 2.0, 11.2], [-6.95, 7.68, 11.39], [-1.89, 5.28, 11.6], [2.54, 5.98, 11.86], [-7.28, 10.24, 12.31], [0.25, 4.25, 12.57], [-5.04, 8.6, 12.8], [-8.91, 7.53, 12.98], [-7.01, 8.5, 13.34], [-0.06, 2.28, 13.42], [2.09, 4.95, 13.57], [-1.29, 5.45, 13.66], [0.61, 6.42, 14.02], [-6.34, 12.05, 14.2], [1.79, 2.99, 14.43], [-1.02, 3.71, 14.69], [-0.51, 1.23, 15.12], [-6.41, 8.66, 15.38], [-1.35, 6.31, 15.61], [2.04, 5.24, 15.79], [-6.4, 12.91, 16.15], [0.55, 6.7, 16.24], [-4.56, 9.37, 16.38], [-7.94, 9.86, 16.47], [-6.05, 10.83, 16.83], [0.42, 3.05, 17.01], [-4.86, 7.41, 17.24], [-7.68, 8.12, 17.5], [0.09, 5.65, 17.93], [-2.72, 6.36, 18.19], [2.33, 4.02, 18.42], [-4.62, 9.65, 18.6], [0.36, 3.91, 18.96], [-6.11, 11.11, 19.05], [-8.13, 7.07, 19.19], [-4.26, 7.56, 19.28], [0.72, 1.83, 19.64], [-6.23, 7.46, 19.82], [-1.18, 5.11, 20.05], [3.27, 5.83, 20.31], [-6.54, 10.09, 20.76], [0.96, 4.08, 21.02], [-4.32, 8.37, 21.23], [-8.19, 7.36, 21.42], [-6.3, 8.33, 21.75], [0.64, 2.1, 21.86], [2.78, 4.81, 22.01], [-0.58, 5.27, 22.13], [1.28, 6.26, 22.48], [-5.68, 12.0, 22.66], [-7.82, 9.55, 22.84], [-0.4, 3.49, 23.08], [0.44, 1.13, 23.63], [-5.7, 8.46, 23.77], [-0.62, 5.92, 24.2], [2.68, 5.06, 24.23], [-2.67, 6.0, 24.56], [1.27, 6.66, 24.67], [-0.64, 2.5, 24.86], [-7.32, 9.67, 24.84], [-5.51, 10.62, 25.33], [1.12, 3.12, 25.51], [-4.08, 7.24, 25.59], [-7.03, 7.97, 25.85], [-1.21, 1.41, 6.76], [0.07, 8.81, 7.02], [-9.27, 6.27, 7.07], [-5.79, 5.43, 7.28], [-3.95, 6.42, 7.7], [-0.26, 6.84, 7.77], [-2.23, 2.63, 7.95], [-1.34, 10.1, 8.03], [-3.61, 4.27, 8.36], [-3.4, 10.11, 8.41], [1.65, 7.57, 8.89], [-1.29, 8.25, 9.01], [-7.8, 5.86, 9.54], [-3.44, 6.52, 9.74], [-5.6, 4.09, 9.96], [-2.21, 3.1, 10.16], [-3.43, 10.79, 10.48], [-3.7, 4.56, 10.6], [-1.58, 7.26, 10.76], [2.29, 7.73, 10.87], [-3.08, 8.71, 11.2], [0.3, 7.68, 11.39], [-4.97, 11.99, 11.6], [-4.71, 5.98, 11.86], [-4.2, 3.53, 12.31], [-2.83, 10.95, 12.57], [-1.96, 1.9, 12.8], [-1.65, 7.53, 12.98], [0.25, 8.5, 13.34], [-3.14, 8.99, 13.42], [-5.16, 4.95, 13.57], [-4.37, 12.15, 13.66], [-6.65, 6.42, 14.02], [-3.26, 5.34, 14.2], [-1.29, 9.7, 14.43], [-4.1, 10.42, 14.69], [-3.59, 7.94, 15.12], [0.85, 8.66, 15.38], [-8.61, 6.31, 15.61], [-5.22, 5.24, 15.79], [-3.32, 6.2, 16.15], [-6.71, 6.7, 16.24], [-1.48, 2.66, 16.38], [-0.69, 9.86, 16.47], [-2.97, 4.12, 16.83], [-2.66, 9.75, 17.01], [2.4, 7.41, 17.24], [-0.42, 8.12, 17.5], [-7.17, 5.65, 17.93], [-5.8, 13.07, 18.19], [-4.93, 4.02, 18.42], [-1.54, 2.94, 18.6], [-2.72, 10.62, 18.96], [-3.03, 4.4, 19.05], [-0.88, 7.07, 19.19], [-1.18, 0.86, 19.28], [-2.36, 8.53, 19.64], [1.03, 7.46, 19.82], [-4.26, 11.82, 20.05], [-3.99, 5.83, 20.31], [-3.47, 3.37, 20.75], [-2.13, 10.79, 21.01], [-1.24, 1.66, 21.25], [-0.93, 7.36, 21.43], [0.96, 8.34, 21.76], [-2.45, 8.82, 21.86], [-4.49, 4.8, 22.0], [-7.85, 5.27, 22.13], [-5.99, 6.25, 22.47], [-2.59, 5.26, 22.64], [-0.58, 9.55, 22.84], [-3.53, 10.19, 23.06], [-2.74, 7.82, 23.59], [-2.62, 1.8, 23.78], [-7.87, 5.94, 24.22], [-4.56, 5.1, 24.21], [-5.74, 12.67, 24.6], [-5.98, 6.64, 24.68], [-3.78, 9.22, 24.88], [-4.26, 2.98, 24.85], [-2.44, 3.99, 25.4], [-1.98, 9.85, 25.35], [3.15, 7.24, 25.45], [0.08, 7.92, 25.76], [-6.47, 10.86, 43.67], [-8.32, 7.99, 43.67], [2.17, 5.43, 42.96], [0.18, 2.33, 42.95], [0.15, 4.54, 43.22], [-6.76, 9.02, 42.82], [0.56, 9.03, 42.55], [2.66, 7.59, 42.48], [-7.14, 9.25, 40.75], [1.07, 3.96, 40.78], [3.1, 7.32, 40.46], [-5.51, 12.9, 40.19], [-0.54, 7.32, 39.71], [-2.6, 3.97, 39.71], [1.52, 6.29, 39.59], [-0.83, 2.5, 39.6], [-6.5, 10.87, 37.54], [-8.31, 7.97, 37.55], [2.07, 5.64, 37.45], [-0.03, 2.29, 37.45], [0.18, 4.51, 36.9], [-6.73, 8.99, 36.67], [0.59, 8.97, 36.48], [2.7, 7.58, 36.4], [-7.14, 9.26, 34.65], [1.08, 3.94, 34.57], [3.12, 7.31, 34.38], [-5.48, 12.89, 34.15], [-0.52, 7.32, 33.59], [-2.6, 3.97, 33.6], [1.53, 6.29, 33.5], [-0.83, 2.48, 33.5], [-6.44, 10.88, 31.45], [-8.32, 7.98, 31.45], [2.07, 5.54, 31.39], [-0.05, 2.27, 31.33], [0.13, 4.51, 30.85], [-6.73, 9.01, 30.61], [0.69, 8.91, 30.44], [2.76, 7.43, 30.31], [-7.16, 9.3, 28.6], [0.92, 3.63, 28.56], [2.98, 7.2, 28.25], [-5.51, 12.93, 27.75], [-0.48, 7.35, 27.61], [-2.68, 4.13, 27.47], [1.45, 6.02, 27.57], [-1.08, 2.46, 27.61], [-1.31, 7.51, 43.67], [-3.15, 4.64, 43.67], [-2.99, 8.78, 42.96], [-4.99, 5.69, 42.95], [-5.02, 7.89, 43.22], [-1.6, 5.67, 42.82], [-4.61, 12.38, 42.55], [-2.51, 10.95, 42.48], [-1.97, 5.89, 40.75], [-4.09, 7.31, 40.78], [-2.07, 10.68, 40.46], [-0.34, 9.55, 40.19], [-5.71, 10.67, 39.71], [-7.77, 7.33, 39.71], [-3.65, 9.65, 39.59], [-6.0, 5.85, 39.6], [-1.33, 7.51, 37.54], [-3.14, 4.62, 37.55], [-3.09, 9.0, 37.45], [-5.2, 5.65, 37.45], [-4.99, 7.86, 36.9], [-1.56, 5.64, 36.67], [-4.58, 12.32, 36.48], [-2.47, 10.93, 36.4], [-1.98, 5.9, 34.65], [-4.09, 7.29, 34.57], [-2.05, 10.67, 34.38], [-0.31, 9.54, 34.15], [-5.69, 10.67, 33.59], [-7.77, 7.32, 33.6], [-3.63, 9.64, 33.5], [-6.0, 5.83, 33.5], [-1.31, 7.52, 31.42], [-3.14, 4.62, 31.41], [-3.06, 8.98, 31.37], [-5.18, 5.65, 31.33], [-5.0, 7.88, 30.88], [-1.58, 5.66, 30.53], [-8.79, 5.72, 30.17], [-2.54, 10.97, 30.36], [-2.02, 6.0, 28.47], [-4.33, 6.98, 28.57], [-2.15, 10.59, 28.35], [-0.33, 9.62, 28.16], [-5.59, 10.72, 27.81], [-7.77, 7.34, 27.65], [-3.75, 9.46, 27.71], [-6.16, 5.71, 27.4]], "largest_force_eV_per_A": 0.063}, "run_times": ["structure search with the learned potential PET-MAD and D3 (264 atoms): 697 s on 16 vCPUs (AMD EPYC).", "r²SCAN+rVV10 potentials and edges of a bulk crystal in our DFT code, 2 runs (12 to 16 atoms): 9 to 13 s each on 16 vCPUs (AMD EPYC).", "HSE06 band edges of a bulk crystal in our DFT code, 2 runs (12 to 16 atoms): 9 to 15 s each on 16 vCPUs (AMD EPYC).", "r²SCAN+rVV10 relaxation of a slab in our DFT code, 3 runs (96 to 264 atoms): 111 to 2,496 s each on 16 vCPUs (AMD EPYC).", "r²SCAN+rVV10 single point of a slab in our DFT code, 3 runs (96 to 264 atoms): 80 to 857 s each on 16 vCPUs (Intel Xeon)."]}